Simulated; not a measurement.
{"film": "amorphous In–Ga–Mg oxide (In:Ga:Mg = 1:1:1)", "defect": "an oxygen vacancy", "series": "Oxygen vacancies in amorphous In–Ga–Mg oxide (In:Ga:Mg = 1:1:1), from site to site", "method": "Plane-wave PAW DFT in our DFT code, at the one k-point (¼, ¼, ¼) and at the film's own fixed lattice. r²SCAN found the structures, with the middle of a smooth cutoff at 330 eV in the searches and then at 540 eV. HSE06, DD-PBE0 and HISS are single points at those structures, at 510 eV. DD-PBE0 has 1/ε∞ = 0.3 of exact exchange, by the film's calculated ε∞, and HISS is a double range-separated hybrid. An even number of electrons was relaxed without spin, and then tested for a lower magnetic state in r²SCAN, but in the hybrids only at saddles with a narrow gap. \"HSE06, relaxed\" is no single point, but has each structure converged again in HSE06. At each charge DFT relaxed starting structures about the site, and for a full shell that stayed there a learned potential proposed more. The lowest form at the site was taken, which needn't be the lowest in the cell. Where hops were searched, it then settled, step by step, into any lower minimum that it reaches with its electrons kept, either over less than 0.2 eV or, if that minimum is no hop away, by a way no higher than its lowest hop. Values are for the settled form unless they say otherwise. A vacancy lies at that O site of the perfect film which is left over when all O are matched to those by the least movement, so it can move while trapped electrons stay on some of the same metals. An ionised one often settles at another site, and its main level then includes that move. Annealing, which wasn't done, would let an ionised one find lower sites and the glass close up further about it, and so raise its levels. Where no other start held two electrons, some moved metals or an O by 1 to 3 Å to make room for them, and how fast such a form arises is unknown. A hop moves an O or H by over 1.5 Å to another site, or changes what an H is bonded to. It keeps any trapped electrons at every minimum and saddle on its way, and in r²SCAN has a barrier back of at least 0.15 eV. Its barrier is r²SCAN's highest saddle over the start, with no zero-point energy or correction for images. Where it has several, those within 0.1 eV of that one were tested too, and some lower ones, as where its prefactor is large. Its rate adds the waiting time over any of them that lengthens the wait by a quarter or more in some method. An untested one may still be the slowest. A rate is along that one way, and counts no time in any minimum but the start. A hop's end may fall further. A single hop may be undone, so these aren't the activation energies of diffusion. Climbing-image nudged elastic bands (NEBs) ran towards the likeliest neighbouring minima. A saddle was sought at each hump, and any that converged was relaxed down both sides, until saddles, or NEBs with no hump, joined the two ends, or a few rounds had run. The lowest hops found are given, with each sort of end in turn. Rates are from harmonic transition-state theory with quantum modes and no thermal expansion, times Skodje and Truhlar's tunnelling factor for a parabolic barrier. A prefactor is one saddle's rate divided by exp(−barrier/kT), so it includes the zero-point energy, which the barrier leaves out. Every method's rate has r²SCAN's prefactor, in which any other mode within 15 cm⁻¹ of zero counts as 15. The modes are the whole cell's, at the lower cutoff. Structures and charges are r²SCAN's. A metal counts as bonded to O and to H within 2.65 and 2.45 Å for In, 2.35 and 2.2 Å for Ga and 2.65 and 2.45 Å for Mg. A bond to O is broken or made if it passes that by 0.15 Å on both sides. Coordinates are in Å from the O, the vacant site, the H or the middle of two H.", "film's_making": "The film is modelled by 6 cubic and periodic cells of 154 atoms, with no surface and no hydrogen of their own. They're fully oxidised (In at +3, Ga at +3, Mg at +2), so no cation dopes them, and they have no carriers. A learned potential cooled each from a melt, at 30 K/ps from 1,900 to 700 K, at no pressure. Its cations began mixed at random, and cells so small can't show whether they would separate. r²SCAN relaxed the cells to zero pressure, though a cube keeps a shear stress, mostly of 1 to 2 GPa, and aged them: it put a vacancy (neutral, and +2) or a proton at each O, or a hydride beside each metal atom, relaxed, undid that and relaxed again, and kept forms that were over 0.04 eV lower with no O–O or metal–metal bond. A wider search can still find lower ones. A sputtered or ALD film isn't made so, and its structure may differ.", "known_errors": "A random sample of defects was repeated, across some tens of amorphous oxides of In or Sn with various other cations. At the same structures, 55 r²SCAN barriers differed in VASP by 0.04 eV (root mean square; 5% of their mean). Against the RPA at the same structures, 227 barriers differed by 14% of their mean in r²SCAN, 8% in HSE06, 7% in DD-PBE0 and 18% in HISS (root mean squares). On average r²SCAN's were 7% lower, and HISS's 7% higher. The following tests are of the same methods in amorphous In–Ga–Zn oxides, and not in this film. At 34 sites r²SCAN's search was repeated with twice the effort and another seed. Of their 50 lowest barriers, 37 stayed within 0.05 eV. The rest moved by a median of 24%, and three several-fold, mostly as the defect began in another form. At the full cutoff and with opposite finite differences, 12 hops' r²SCAN prefactors moved by 0.08 of a decade (root mean square; 20%), but the harmonic approximation itself wasn't tested. Converged again in cells eight times as large, in r²SCAN at the lower cutoff, 61 barriers moved by 0.10 eV (root mean square; 12% of their mean), and most where the defect rearranges the film widely. Nine more had saddles whose filled level lay over r²SCAN's conduction edge or within 0.3 eV of it, and at least four of those ionised. Even with their electrons kept at the defect, the nine fell by 25% on average (17% in HSE06 at those structures), and two by over 75%. ", "lab_check": "Nothing that this method gives for defects in this film has been checked against measurements. Against six measured amorphous oxides with Sn or Mg, HSE06's gaps were on average 31% too narrow, and HISS's and DD-PBE0's 12 and 15% off (root mean squares). What follows is of the same method in oxides of In, Ga and Zn alone. We found no measured barrier or rate that is known to be this defect's, so these values are unchecked. Models of films' anneals and transistors' drift that were built on like calculations have missed their tests against measurements.", "cell": {"atoms": "In22 Ga22 Mg22 O88", "side_Å": 12.33, "film's_density_g/cm³": 5.2}, "site": "cell 2, site 125 (In3), an O that was chosen at random, apart from its cell's others", "charges": [{"charge": "+2", "start": {"vacant_O_site_in_the_perfect_film,_which_isn't_the_chosen_one": {"its_metals_(and_how_many_O_each_has)": "Mg at 1.98 Å (5 O), Mg at 1.99 Å (5 O), In at 2.16 Å (6 O), Mg at 2.33 Å (5 O)", "Bader_charge_e": -1.56, "electron's_potential_energy_over_the_mean_at_O_eV": 1.22}}, "search": "24 relaxations at neighbouring places, 61 NEBs and 78 saddles", "hops": [{"hop": "the vacancy moves", "saddles_on_the_way": 1, "film's_change": {"furthest_move": "O by 1.87 Å", "move_over_0.5_Å": "7 O, 2 Mg and 1 In", "bonds_broken": "5 In–O and 2 Mg–O", "bonds_made": "1 In–O and 4 Mg–O"}, "saddle": {"its_unstable_mode_moves_most": "O", "moving_O's_metals": "Mg at 1.98 Å (5 O), Mg at 2.19 Å (5 O), Mg at 2.19 Å (5 O), In at 2.45 Å (5 O), In at 2.53 Å (6 O)", "atoms_within_3.5_Å_of_the_moving_O_xyz": "O 0.00 0.00 0.00; Mg 0.37 -0.47 -1.89; Mg -2.11 -0.03 0.56; Mg -0.90 1.93 -0.51; In 0.12 -2.44 0.18; In 2.43 0.68 0.00; O -0.46 -2.28 -1.71; Mg 0.60 -0.70 2.76; O -0.11 1.67 -2.41; O -1.48 -0.67 2.46; O -1.81 1.96 1.36; O 2.36 -0.31 -1.86; O 2.13 0.52 2.08; O -2.69 1.10 -1.02; O 0.75 -2.62 2.14; O 3.08 -1.48 0.64", "imaginary_wavenumber_cm⁻¹": 44}, "end": {"metals_about_the_emptied_site": "In4Mg"}, "end_over_the_start_eV": {"r²SCAN": 0.16, "HSE06": 0.13, "DD-PBE0": 0.18, "HISS": 0.23, "HSE06, relaxed": 0.11}, "barrier_eV": {"r²SCAN": 0.53, "HSE06": 0.6, "DD-PBE0": 0.66, "HISS": 0.75, "HSE06, relaxed": 0.58}, "barrier's_range_across_methods": {"eV": 0.21, "percent_of_their_mean": 34}, "repeats": [{"method": "r²SCAN in VASP 6.6.1, with its usual PAW potentials (In_d, Ga_d, Mg_pv, O and H), at 600 eV and at the same k-point and structures. Where a filled level lies within 0.5 eV of the conduction edge, the lower of a singlet and a triplet is taken. A charged cell's PBEsol start warns of BRMIX, as it begins from neutral atoms.", "barrier_eV": 0.49}], "zero-point_change_eV": -0.06, "rates": {"100 °C": {"prefactor_THz": 27.0, "log10_of_the_rate_per_second": {"r²SCAN": 6.3, "HSE06": 5.3, "DD-PBE0": 4.6, "HISS": 3.4, "HSE06, relaxed": 5.6}, "range_in_decades": 2.9}, "250 °C": {"prefactor_THz": 22.0, "log10_of_the_rate_per_second": {"r²SCAN": 8.2, "HSE06": 7.5, "DD-PBE0": 7.0, "HISS": 6.2, "HSE06, relaxed": 7.7}, "range_in_decades": 2.1}, "400 °C": {"prefactor_THz": 20.0, "log10_of_the_rate_per_second": {"r²SCAN": 9.3, "HSE06": 8.8, "DD-PBE0": 8.4, "HISS": 7.7, "HSE06, relaxed": 8.9}, "range_in_decades": 1.6}}}, {"hop": "the vacancy moves", "saddles_on_the_way": 4, "film's_change": {"furthest_move": "O by 3.13 Å", "move_over_0.5_Å": "10 O, 1 Mg and 2 Ga", "bonds_broken": "2 In–O, 5 Ga–O and 4 Mg–O", "bonds_made": "2 In–O, 3 Ga–O and 6 Mg–O"}, "saddle": {"its_unstable_mode_moves_most": "O", "moving_O's_metals": "Mg at 1.95 Å (4 O), Mg at 2.03 Å (5 O), Mg at 2.06 Å (5 O)", "atoms_within_3.5_Å_of_the_moving_O_xyz": "O 0.00 0.00 0.00; Mg -1.51 -0.83 -0.91; Mg -0.56 1.68 -0.99; Mg 1.18 -0.93 1.41; Ga -0.82 1.49 2.15; O -0.34 -1.88 -2.08; Mg 1.01 -0.64 -2.61; O -0.70 2.68 0.77; O 0.71 0.76 2.77; O -2.19 0.73 -1.90; O 2.87 0.19 0.99; O 1.07 -2.94 1.05; O -2.58 0.96 1.98; O 0.43 1.17 -3.21", "imaginary_wavenumber_cm⁻¹": 110}, "end": {"metals_about_the_emptied_site": "InGaMg2"}, "end_over_the_start_eV": {"r²SCAN": 0.87, "HSE06": 0.96, "DD-PBE0": 1.01, "HISS": 1.08, "HSE06, relaxed": 0.95}, "barrier_eV": {"r²SCAN": 1.12, "HSE06": 1.07, "DD-PBE0": 1.08, "HISS": 1.1, "HSE06, relaxed": 1.06}, "barrier's_range_across_methods": {"eV": 0.06, "percent_of_their_mean": 6}, "zero-point_change_eV": 0.02, "other_saddles_that_slow_it": [{"over_r²SCAN's_highest_eV": {"r²SCAN": -0.1, "HSE06": 0.03, "DD-PBE0": 0.07, "HISS": 0.14}, "imaginary_wavenumber_cm⁻¹": 69, "zero-point_change_eV": -0.05, "prefactor_THz": {"100 °C": 2.3, "250 °C": 1.8, "400 °C": 1.6}}], "rates": {"100 °C": {"prefactor_THz": 0.33, "log10_of_the_rate_per_second": {"r²SCAN": -3.7, "HSE06": -3.1, "DD-PBE0": -3.4, "HISS": -4.5, "HSE06, relaxed": -3.0}, "range_in_decades": 1.5}, "250 °C": {"prefactor_THz": 0.37, "log10_of_the_rate_per_second": {"r²SCAN": 0.7, "HSE06": 1.1, "DD-PBE0": 0.9, "HISS": 0.2, "HSE06, relaxed": 1.2}, "range_in_decades": 1.0}, "400 °C": {"prefactor_THz": 0.38, "log10_of_the_rate_per_second": {"r²SCAN": 3.2, "HSE06": 3.4, "DD-PBE0": 3.2, "HISS": 2.8, "HSE06, relaxed": 3.5}, "range_in_decades": 0.7}}, "notes": ["Its rates count the other saddle given too, while the barrier and the prefactor beside them are those of r²SCAN's highest alone. A height over it is from single points at both saddles, as the search left them, with spin tested only at a narrow gap. Relaxed HSE06 takes HSE06's."]}, {"hop": "the vacancy moves", "saddles_on_the_way": 3, "film's_change": {"furthest_move": "O by 1.97 Å", "move_over_0.5_Å": "5 O, 3 Mg and 1 Ga", "bonds_broken": "1 Ga–O and 4 Mg–O", "bonds_made": "1 In–O, 1 Ga–O and 5 Mg–O"}, "saddle": {"its_unstable_mode_moves_most": "O", "moving_O's_metals": "Mg at 2.00 Å (5 O), In at 2.03 Å (5 O)", "atoms_within_3.5_Å_of_the_moving_O_xyz": "O 0.00 0.00 0.00; Mg -0.60 -1.43 1.27; In 1.60 0.16 -1.24; Ga 0.16 1.55 2.22; O -1.16 0.38 2.55; O 2.02 -2.18 -0.56; O 1.37 2.29 -1.44; O -2.63 -1.27 0.80; Ga -2.66 0.50 1.48; Mg -0.50 -0.88 -2.96; Mg -2.19 1.47 -1.70; O -2.53 1.89 0.22; O 0.46 2.96 1.16; O 1.41 -0.94 -3.04; O -1.86 -1.96 -2.21", "imaginary_wavenumber_cm⁻¹": 166}, "end": {"metals_about_the_emptied_site": "InGaMg2"}, "end_over_the_start_eV": {"r²SCAN": 0.59, "HSE06": 0.6, "DD-PBE0": 0.61, "HISS": 0.65, "HSE06, relaxed": 0.59}, "barrier_eV": {"r²SCAN": 1.42, "HSE06": 1.42, "DD-PBE0": 1.43, "HISS": 1.48, "HSE06, relaxed": 1.42}, "barrier's_range_across_methods": {"eV": 0.06, "percent_of_their_mean": 4}, "zero-point_change_eV": 0.01, "rates": {"100 °C": {"prefactor_THz": 0.32, "log10_of_the_rate_per_second": {"r²SCAN": -7.7, "HSE06": -7.6, "DD-PBE0": -7.8, "HISS": -8.5, "HSE06, relaxed": -7.6}, "range_in_decades": 0.8}, "250 °C": {"prefactor_THz": 0.33, "log10_of_the_rate_per_second": {"r²SCAN": -2.2, "HSE06": -2.1, "DD-PBE0": -2.2, "HISS": -2.7, "HSE06, relaxed": -2.1}, "range_in_decades": 0.6}, "400 °C": {"prefactor_THz": 0.34, "log10_of_the_rate_per_second": {"r²SCAN": 0.9, "HSE06": 0.9, "DD-PBE0": 0.8, "HISS": 0.5, "HSE06, relaxed": 0.9}, "range_in_decades": 0.5}}}]}, {"charge": "0", "start": {"vacant_O_site_in_the_perfect_film": {"its_metals_(and_how_many_O_each_has)": "In at 2.04 Å (5 O), In at 2.08 Å (5 O), In at 2.13 Å (6 O)", "Bader_charge_e": -1.28, "electron's_potential_energy_over_the_mean_at_O_eV": 0.02}, "trapped_electrons": {"of_the_highest_filled_level": "In with 4 O has 19% (and gains 0.66 e), In with 4 O has 15% (and gains 0.47 e)", "closest_of_those_metals": "In–In at 2.89 Å, against 3.47 in the perfect film"}}, "search": "15 relaxations at neighbouring places, 16 NEBs and 16 saddles", "hops": [{"hop": "the vacancy moves", "saddles_on_the_way": 2, "at_the_highest": "a rearrangement on the way", "film's_change": {"furthest_move": "O by 3.10 Å", "move_over_0.5_Å": "1 O and 1 Mg", "bonds_broken": "3 Mg–O", "bonds_made": "2 In–O and 1 Mg–O"}, "saddle": {"its_unstable_mode_moves_most": "O", "moving_O's_metals": "In at 2.02 Å (6 O), In at 2.13 Å (4 O), In at 2.39 Å (4 O)", "atoms_within_3.5_Å_of_the_moving_O_xyz": "O 0.00 0.00 0.00; In -1.83 0.83 0.21; In 1.90 0.56 0.78; In 1.44 0.19 -1.91; O -2.39 -1.36 0.84; Ga -0.97 -2.26 1.62; O 1.54 -2.10 -1.55; O 2.07 -1.33 1.82; O 0.23 -3.07 0.52; Ga 2.06 -2.36 0.23; O -1.27 2.95 0.01; O -1.56 -1.94 -2.04; Ga -0.21 -2.96 -1.32; O -2.68 0.69 -1.83; O 1.74 2.52 1.38; Ga -1.57 -0.41 -3.02; O 0.03 0.40 -3.44", "imaginary_wavenumber_cm⁻¹": 134}, "end": {"trapped_electrons": {"of_the_highest_filled_level": "In with 4 O has 29% (and gains 0.98 e), Mg with 4 O has 9% (and gains 0.04 e)", "closest_of_those_metals": "In–Mg at 2.74 Å, against 2.92 in the perfect film"}, "metals_about_the_emptied_site": "InMg3"}, "end_over_the_start_eV": {"r²SCAN": 1.01, "HSE06": 1.07, "DD-PBE0": 1.11, "HISS": 1.23, "HSE06, relaxed": 1.06}, "barrier_eV": {"r²SCAN": 1.56, "HSE06": 1.66, "DD-PBE0": 1.75, "HISS": 1.94, "HSE06, relaxed": 1.71}, "barrier's_range_across_methods": {"eV": 0.38, "percent_of_their_mean": 22}, "repeats": [{"method": "r²SCAN in VASP 6.6.1, with its usual PAW potentials (In_d, Ga_d, Mg_pv, O and H), at 600 eV and at the same k-point and structures. Where a filled level lies within 0.5 eV of the conduction edge, the lower of a singlet and a triplet is taken. A charged cell's PBEsol start warns of BRMIX, as it begins from neutral atoms.", "barrier_eV": 1.55}], "zero-point_change_eV": -0.03, "rates": {"100 °C": {"prefactor_THz": 20.0, "log10_of_the_rate_per_second": {"DD-PBE0": -10.4, "HISS": -12.9}, "range_in_decades": 2.5}, "250 °C": {"prefactor_THz": 18.0, "log10_of_the_rate_per_second": {"DD-PBE0": -3.6, "HISS": -5.4}, "range_in_decades": 1.8}, "400 °C": {"prefactor_THz": 17.0, "log10_of_the_rate_per_second": {"DD-PBE0": 0.1, "HISS": -1.3}, "range_in_decades": 1.4}}, "notes": ["At the saddle, in r²SCAN, HSE06 and relaxed HSE06, the highest filled level lies over the conduction edge or within 0.3 eV of it, so in a larger cell the band may take its electrons.", "At the end, in r²SCAN, the highest filled level lies over the conduction edge or within 0.3 eV of it, so in a larger cell the band may take its electrons."]}], "notes": ["The search went on past any minimum in which its electrons stayed on the same two metals, or in the same lone pair of a Sn, Sb or Ge, and counted that as its own site."]}], "note_on_the_runs": "A run of rough relaxations has up to four, with the time of all and the steps of the longest.", "run_times": ["rough r²SCAN relaxations of a search, in our DFT code, 11 runs (153 atoms): 244 to 1,149 s each on 4 vCPUs (AMD EPYC, Intel Xeon).", "rough r²SCAN bands, with their saddles and descents, in our DFT code, 77 runs (153 atoms): 111 to 3,826 s each on 4 vCPUs (AMD EPYC, Intel Xeon).", "r²SCAN saddle search and single point, in our DFT code, 4 runs (153 atoms): 151 to 869 s each on 8 vCPUs (AMD EPYC, Intel Xeon).", "single points in HSE06, DD-PBE0, HISS, with the search for lower states, in our DFT code, 8 runs (153 atoms): 40 to 95 s each on one H100.", "HSE06 saddle search and single point, in our DFT code, 4 runs (153 atoms): 27 to 52 s each on one H100.", "r²SCAN relaxation and single point, in our DFT code, 4 runs (153 atoms): 113 to 413 s each on 8 vCPUs (AMD EPYC, Intel Xeon).", "HSE06 relaxation and single point, in our DFT code, 4 runs (153 atoms): 22 to 29 s each on one H100.", "the whole cell's rough r²SCAN force constants, by finite differences, in our DFT code, 7 runs (153 atoms): 146 to 210 s each on one H100.", "single points in r²SCAN, HSE06, DD-PBE0, HISS, with the search for lower states, in our DFT code, 2 runs (153 atoms): 40 to 41 s each on one H100."]}